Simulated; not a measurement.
{"formula": "Tl5CmS4", "space_group": "C2/m", "property": "magnetic ground state among collinear orders", "method": {"name": "r²SCAN+rVV10", "program": "dft", "known_error": "On compounds of Ce, Yb and the actinides in our tests, it told rightly whether a magnet has a net moment or is an antiferromagnet in 29 of 41, and gave moments to 30 of 43 that have no magnetic order."}, "notes": ["The moments are spins alone, and a site's is that within a sphere whose radius is about 0.4 of its atom's shortest bond.", "The values with spin–orbit coupling rest on a further run, with no atom moved and the spins started along c. All the others leave it out.", "Nearly all the compounds of Cm from which the hull is built are copies of like elements' compounds, so a missing competing phase is likelier than usual.", "Without spin–orbit coupling, a narrow gap in r²SCAN+rVV10 of a compound of Sb, Te, Hg or Tl can be too wide as well as too narrow.", "With spin–orbit coupling a gap in r²SCAN+rVV10 is usually too narrow, so it needn't be nearer the real one than the gap without."], "caution": "Some of these results are doubtful; see the notes after them.", "values": {"magnetic_order": "antiferromagnetic", "kind_of_order_is_decided_in_this_method": true, "net_moment_μB_per_formula_unit": 0.0, "site_moments_μB": {"Cm": [6.68, -6.68]}, "with_spin_orbit": {"sizes_of_spin_moments_μB": {"Cm": 6.51}}, "without_it_on_the_same_k_points": {"sizes_of_spin_moments_μB": {"Cm": 6.68}}, "list_of_orders": [{"order": "the ground state's order (spins opposed in all of the Cm–Cm pairs at 4.11 Å, all at 8.33 Å and half at 9.25 Å)", "energy_meV_per_magnetic_atom": -5.9}, {"order": "spins opposed in all of the Cm–Cm pairs at 4.11 Å, none at 8.33 Å and half at 9.25 Å", "energy_meV_per_magnetic_atom": -5.9}, {"order": "spins opposed in none of the Cm–Cm pairs at 4.11 Å, none at 8.33 Å and all at 9.25 Å", "energy_meV_per_magnetic_atom": -0.5}, {"order": "spins opposed in none of the Cm–Cm pairs at 4.11 Å, all at 8.33 Å and all at 9.25 Å", "energy_meV_per_magnetic_atom": -0.4}, {"order": "parallel spins", "energy_meV_per_magnetic_atom": 0}]}, "structure": {"cell": {"a": 18.046, "b": 4.113, "c": 8.326, "beta": 111.96}, "sites": [["Tl", "2a", 0, 0, 0], ["Tl", "4i", 0.3029, 0, 0.1913], ["Tl", "4i", 0.346, 0, 0.7086], ["Cm", "2c", 0, 0, 0.5], ["S", "4i", 0.1607, 0, 0.5368], ["S", "4i", 0.4669, 0, 0.2544]], "relaxed_in": "r²SCAN+rVV10", "starting_structure": "a guess, made by putting other elements into another crystal's structure, with its cell estimated from like compounds, by learned potentials and a fit to DFT's volumes"}, "ground_state": {"method": "r²SCAN+rVV10", "program": "dft", "energy_above_hull_meV_per_atom": 17}, "notes_on_the_results": {"notes": ["By their coarse meshes of k-points, the list's energies can be several meV off.", "Spins are opposed in all of the Cm–Cm pairs at 4.11 Å. The spins form alternating (1 1 −1) layers, 3.7 Å apart.", "This is the lowest state found from six collinear starts. The list's distances and energies, per Cm, are from rougher runs with fewer k-points, on the structure relaxed from parallel spins. With the two compared states relaxed and with the full k-points, this state lies 6.0 meV per Cm below parallel spins. The list leaves out further states, from −0.1 up."]}}